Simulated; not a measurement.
{"property": "ideal tensile strength", "host": "CoFe", "host_structure": "B2", "load": "tension along [1 1 0]", "series": ["Ideal strengths of B2 CoFe", "The ideal strength of B2 crystals in tension along [1 1 0]"], "definition": "The crystal is stretched along [1 1 0], which is z, with its atoms and the other five stresses relaxed. The x axis is along [0 0 1]. The ideal strength is the first peak of the true stress against the engineering strain, along a path that keeps the cell's periodicity and the symmetry that the load leaves. It is an upper bound for a crystal with no defects, and real ones usually fail far below it.", "method": "PBEsol, r²SCAN and RPBE each relaxed the crystal and followed its own path, in VASP 6.6.1 (a patched build), in a cell of 2 atoms with 6,750 k-points and Methfessel–Paxton smearing of 0.2 eV. All values are from plane waves to 600 eV and the PAW datasets Co_sv_GW and Fe_sv_GW. Stresses were corrected for the basis's Pulay stress. An optimiser of ours relaxed whatever the load's symmetry leaves free, until what was left should change the stress by about 1% or 0.02 GPa, though a point, even the peak, can be some 6% high where the crystal is about to give way. The highest point was then nudged, within that symmetry, and relaxed again more tightly. A fall of under 2% or 0.12 GPa isn't counted as a peak. The peak is the highest calculated point, so its strain can be off by half a step, and its stress can be about 2% low. The runs had collinear spin, from a ferromagnetic start. PBEsol's path was tested near its highest stress, and further back if it was unstable there. The test took the phonons by finite displacements (Phonopy), at the 16 wavevectors of a supercell of 32 atoms with 216 k-points, and long waves in every direction from the elastic constants under that stress. It misses instabilities at other wavevectors, and any that has healed by that strain. Wavevectors are in the conventional cell's reciprocal vectors. There is no spin–orbit coupling, zero-point motion or temperature.", "known_errors": "On the cases calculated so far, the main method missed its check against published measurements, most of them taken from abstracts or at second hand: the limit in tension should be at least the strength of the best whiskers, nanowires and sheets, and was 2.4 times that at the median of 31 axes. But it was over 10% below in 5, mostly fcc metals along [1 1 0], whose measurements are themselves doubtful. Over all, the order was right in 84% of the pairs whose measurements differ by over 30%. In a sample of cases, a finer k-mesh with less smearing moved most peaks by under 1%, but several metals' by up to 7%. Where a curve pauses, the mesh can also decide whether that pause counts as the first peak, and so change the value severalfold. Single points in a second code, our DFT code, on the same structures gave most peak stresses within 2%, and all over 1 GPa within 6%. A metal's first slope is less certain than its peak. r²SCAN overstates ferromagnetic metals' moments, so PBEsol is the main method here.", "peak_stress_GPa": {"PBEsol": 38.8, "r2SCAN": 41.1, "RPBE": 32.4}, "agreement": "The methods span 8.7 GPa, or 23% of their mean size.", "strain_at_the_peak_percent": {"PBEsol": 25.0, "r2SCAN": 22.5, "RPBE": 27.5}, "how_the_path_ends": {"PBEsol, r2SCAN and RPBE": "The stress passes through a smooth peak."}, "earlier_instability": "In PBEsol the path becomes unstable at about 13.4% strain and 30.1 GPa, which is 78% of its highest stress, by a long elastic wave that runs along about (0, -1, 0) in x, y and z and moves the atoms along (0, 0, 1). Beyond that the crystal would leave this path. It may fail there, or turn into a less symmetric form that carries more, which wasn't followed.", "peak_stress_over_modulus_under_this_load_PBEsol": 0.142, "unstrained_crystal": {"space_group": "Pm-3m (221)", "conventional_cell_to_which_the_indices_refer": {"PBEsol": {"a_ang": 2.802}, "r2SCAN": {"a_ang": 2.836}, "RPBE": {"a_ang": 2.874}}, "modulus_under_this_load_from_the_elastic_constants_PBEsol_GPa": 273, "the_same_from_a_parabola_through_the_path's_first_three_points_PBEsol_GPa": 273, "structure_PBEsol": {"cell_ang": [[0.0, 1.981, 1.981], [0.0, -1.981, 1.981], [2.802, 0.0, 0.0]], "atoms_ang": ["Co 0.000 0.000 0.000", "Fe 1.401 0.000 1.981"]}}, "path_PBEsol": {"columns": ["strain_percent", "stress_GPa", "energy_meV_per_atom", "volume_change_percent", "strain_along_x_percent", "strain_along_y_percent", "the_Co–Fe_bond_that_stretches_most_ang", "moment_muB_per_cell"], "rows": ["0.0 | 0.01 | 0.0 | 0.0 | 0.0 | 0.0 | 2.426 | 4.46", "1.0 | 2.74 | 1.0 | 0.4 | -0.6 | 0.1 | 2.438 | 4.47", "2.5 | 6.84 | 5.9 | 1.1 | -1.5 | 0.1 | 2.455 | 4.47", "5.0 | 13.2 | 23.0 | 2.3 | -2.8 | 0.3 | 2.486 | 4.47", "7.5 | 19.0 | 49.9 | 3.7 | -3.9 | 0.3 | 2.52 | 4.46", "10.0 | 24.2 | 85.7 | 5.0 | -4.8 | 0.3 | 2.555 | 4.46", "12.5 | 28.9 | 129.2 | 6.7 | -5.5 | 0.3 | 2.593 | 4.46", "15.0 | 32.4 | 179.0 | 8.3 | -6.2 | 0.4 | 2.63 | 4.46", "17.5 | 34.9 | 233.2 | 9.9 | -7.1 | 0.7 | 2.667 | 4.46", "20.0 | 36.6 | 290.7 | 11.4 | -8.2 | 1.1 | 2.703 | 4.47", "22.5 | 38.1 | 350.4 | 13.1 | -8.8 | 1.2 | 2.743 | 4.48", "25.0 | 38.8 | 411.4 | 14.9 | -9.5 | 1.6 | 2.782 | 4.48", "27.5 | 38.7 | 472.6 | 16.3 | -11.2 | 2.7 | 2.816 | 4.46"]}, "tests_of_stability_PBEsol": {"columns": ["strain_percent", "lowest_phonon", "stiffness_of_the_softest_long_wave_GPa"], "rows": ["10.0 | 2.95 THz at q = (0.5, 0.5, 0) | 15.9", "12.5 | 2.15 THz at q = (0.5, 0.5, 0) | 4.6", "15.0 | 0.71i THz at q = (0.5, 0.5, 0) | -8.2", "22.5 | 4.19i THz at q = (0.5, 0.5, 0) | -37.5"]}, "path_r2SCAN_strain_percent_and_stress_GPa": "0.0 0.03; 1.0 3.21; 2.5 7.77; 5.0 14.8; 7.5 21.1; 10.0 26.5; 12.5 31.1; 15.0 34.8; 17.5 37.7; 20.0 39.8; 22.5 41.1; 25.0 39.6", "path_RPBE_strain_percent_and_stress_GPa": "0.0 0.03; 1.0 2.41; 2.5 6.01; 5.0 11.7; 7.5 16.6; 10.0 20.8; 12.5 24.5; 15.0 27.3; 17.5 29.3; 20.0 30.6; 22.5 31.7; 25.0 32.3; 27.5 32.4; 30.0 32.3; 32.5 32.0; 35.0 31.6", "at_the_highest_stress_PBEsol": {"space_group": "Cmmm (65)", "stresses_xx_yy_zz_yz_xz_xy_GPa_tension_positive": [0.05, 0.0, 38.8, 0.0, 0.0, 0.0], "bonds_in_the_cell_with_their_lengths_unstrained_and_here_ang": ["4 Co–Fe: 2.43 to 2.78", "2 Co–Co: 2.80 to 3.19", "2 Fe–Fe: 2.80 to 3.19", "4 Co–Fe: 2.43 to 2.38", "1 Co–Co: 2.80 to 2.54", "1 Fe–Fe: 2.80 to 2.54"], "structure": {"cell_ang": [[0.0, 2.012, 2.476], [0.0, -2.012, 2.476], [2.536, 0.0, 0.0]], "atoms_ang": ["Co 0.000 0.000 0.000", "Fe 1.268 0.000 2.476"]}}, "run_times": ["PBEsol relaxation of the crystal, in VASP (2 atoms): 243 s on 16 vCPUs (AMD EPYC).", "PBEsol relaxations along the path, in VASP, 3 runs (2 atoms): 846 to 1,361 s each on 16 vCPUs (AMD EPYC, Intel Xeon).", "PBEsol phonons and stiffness of the unstrained crystal, in VASP (32 atoms): 7,735 s on 32 vCPUs (AMD EPYC).", "PBEsol phonons and stiffness of the strained crystal, in VASP, 4 runs (32 atoms): 16,526 to 31,722 s each on 32 vCPUs (AMD EPYC, Intel Xeon).", "r²SCAN relaxation of the crystal, in VASP (2 atoms): 211 s on 16 vCPUs (AMD EPYC).", "r²SCAN relaxations along the path, in VASP, 4 runs (2 atoms): 458 to 2,571 s each on 16 vCPUs (AMD EPYC).", "RPBE relaxation of the crystal, in VASP (2 atoms): 148 s on 16 vCPUs (AMD EPYC).", "RPBE relaxations along the path, in VASP, 2 runs (2 atoms): 1,281 to 1,426 s each on 16 vCPUs (AMD EPYC, Intel Xeon)."]}